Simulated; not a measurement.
{"material": "Pnma LaYO₃(100) on Pnnm OsSb₂(010)", "family": "junctions of semiconductors and insulators", "design": {"substrate": "OsSb2", "film": "LaYO3", "fit": 1}, "method": "One abrupt interface between two stoichiometric slabs in vacuum, at 0 K, with the film strained to the substrate. Indices are on the axes of each space group's standard setting. Each crystal was relaxed beforehand in r²SCAN+rVV10 in VASP. The learned potential PET-MAD ranked its faces and endings, and with D3 chose the arrangement, and but for magnetic metals and some other magnets set the film's thinning and inner displacements and each slab's far face, which DFT holds as they are. r²SCAN+rVV10 in our DFT code (PAW, 480 eV, dipole correction) relaxed up to 6 Å on each side of the interface, and the same atoms of each slab alone, for up to three pairs of endings. The values are those of the pair with the highest work of separation less the cost of its two cuts, which is the potential's less what the bare slabs gain in DFT. Band edges are those of the unstrained bulk crystals in HSE06, plus any spin–orbit shift from r²SCAN in VASP, lined up by the atoms' potentials in each slab's middle, and followed to the interface along any field there.", "check_against_measurements": {"summary": "The valence offsets were compared with published measurements on 103 pairs, whatever face was measured, and the conduction offsets on 40, many of them derived from measured gaps. They were 0.91 and 0.93 eV off (root mean square). Half of the valence offsets were within 0.38 eV, but 19 missed by over 1 eV, and the worst by 3.9 eV. Sorted afterwards, those with a face that is said to be made neutral by a partly filled plane, or with a warning of a field, did no better than predicting no change, and those with a gap of over 6 eV were about 1.2 eV off. The work and the dipole are unchecked. About a fifth of the library was added after this comparison: most of its magnets, ordered alloys and semimetals, every crystal of over 24 atoms, and those with Pr, Nd or a noble gas.", "properties": {"valence offset": {"bar": "missed, with a mean error in a change of 0.92 eV, against a bar of 0.35 and 1.76 for predicting no change", "least_change_taken_as_resolved": "0.95 eV"}, "conduction offset": {"bar": "missed, with a mean error in a change of 0.70 eV, against a bar of 0.35 and 1.42 for predicting no change", "least_change_taken_as_resolved": "0.95 eV"}}}, "warnings": ["Nothing tests how far the two crystals would react in time, or whether this interface could be grown. Other faces, endings or oxygen contents can give very different values."], "substrate": {"formula": "OsSb2", "space_group": "Pnnm", "lattice_lengths_A": [5.95, 6.703, 3.226], "face": "(010)", "cells_in_the_ending": 1, "outer_planes_before_relaxing": "Sb, Os at 0.9 Å, Sb at 1.9 Å", "on_the_relaxed_bare_face": "each element's outermost atom lies at a depth of 0.0 Å for Sb and 1.2 Å for Os", "hse06_gap_eV": 0.88, "r2scan_rvv10_gap_without_spin_orbit_coupling_eV": 0.51, "spin_orbit_coupling_included": true, "bare_ionisation_energy_eV": 5.51, "bare_electron_affinity_eV": 4.62}, "film": {"formula": "LaYO3", "space_group": "Pnma", "lattice_lengths_A": [6.075, 8.487, 5.868], "face": "(100)", "cells_in_the_ending": 1, "outer_planes_before_relaxing": "O₂, LaO at 0.8 Å, Y₂ at 1.2 Å, LaO at 1.5 Å", "on_the_relaxed_bare_face": "each element's outermost atom lies at a depth of 0.0 Å for O, 0.7 Å for La and 0.9 Å for Y", "note": "The lattice lengths are the unstrained crystal's, and the bare levels the strained film's.", "hse06_gap_eV": 6.36, "r2scan_rvv10_gap_without_spin_orbit_coupling_eV": 4.99, "spin_orbit_coupling_included": true, "bare_ionisation_energy_eV": 6.72, "bare_electron_affinity_eV": 0.36}, "fit": "2 cells of LaYO₃(100) on 5 of OsSb₂(010), with [001] along [100], in 96.0 Å² and 225 atoms; the film is strained by +1.4% and −5.0% in the plane and +1.6% along its normal", "values": {"valence_offset_eV": -2.07, "conduction_offset_eV": 3.4, "work_of_separation_J_per_m2": 0.83, "shortest_distance_across_A": 2.09, "interface_dipole_eV": -0.86, "alignment": "straddling (type I), with the lower conduction edge in OsSb₂ and the higher valence edge in OsSb₂"}, "standard_errors": {}, "definitions": {"valence_offset_eV": "The film's valence edge less the substrate's.", "conduction_offset_eV": "The film's conduction edge less the substrate's.", "work_of_separation_J_per_m2": "The energy to part the interface into two relaxed slabs, with the film still strained.", "shortest_distance_across_A": "The shortest distance between an atom of the substrate and one of the film.", "interface_dipole_eV": "How far joining raises the film's levels against the substrate's, from where a common vacuum level puts them."}, "search": ["the learned potential PET-MAD, with D3's dispersion, relaxed 32 placings, and has a work of separation of 1.01 J/m² for this one", "OsSb₂ ends, before relaxing and in one cell of its face, in Sb, Os at 0.9 Å, Sb at 1.9 Å", "LaYO₃ ends, before relaxing and in one cell of its face, in O₂, LaO at 0.8 Å, Y₂ at 1.2 Å, LaO at 1.5 Å"], "other_endings": [], "bonding": "shortest distance across 2.09 Å (O–Sb, the film's atom first); contacts within 1.17 times their covalent radii and 0.7 Å of both atoms' shortest: O–Sb 1.0 per nm² at 2.09 Å, O–Os 3.1 per nm² at 2.25–2.40 Å, Y–Sb 5.2 per nm² at 3.04–3.46 Å, La–Sb 5.2 per nm² at 3.30–3.67 Å, La–Os 1.0 per nm² at 3.92 Å", "structure": {"cell_A": [[0.0, 5.95, 0.0], [-16.128, 0.0, 0.0], [0.0, 0.0, 53.76]], "symbols": "Sb Os Sb Sb Os Sb Sb Os Sb Sb Os Sb Sb Os Sb Sb Os Sb Sb Os Sb Sb Os Sb Sb Os Sb Sb Os Sb Sb Os Sb Sb Os Sb Sb Os Sb Sb Os Sb Sb Os Sb Sb Os Sb Sb Os Sb Sb Os Sb Sb Os Sb Sb Os Sb Sb Os Sb Sb Os Sb Sb Os Sb Sb Os Sb Sb Os Sb Sb Os Sb Sb Os Sb Sb Os Sb Sb Os Sb Sb Os Sb Sb Os Sb Sb Os Sb Sb Os Sb Sb Os Sb Sb Os Sb O O O La Y Y La O O O O O O La Y Y La O O O O O O La Y Y La O O O O O O La Y Y La O O O O O O La Y Y La O O O O O O La Y Y La O O O O O O La Y Y La O O O O O O La Y Y La O O O O O O La Y Y La O O O O O O La Y Y La O O O O O O La Y Y La O O O O O O La Y Y La O O O", "substrate_atoms": 105, "positions_from_the_learned_potential_A": [[-11.29, 4.15, 6.51], [-12.9, 5.86, 7.74], [-11.29, 1.9, 8.46], [-12.9, 4.85, 10.04], [-11.29, 2.96, 10.94], [-12.9, 1.08, 11.89], [-11.29, 4.05, 13.35], [-12.9, 0.0, 14.3], [-11.29, 1.9, 15.25], [-12.9, 4.87, 16.7], [-11.29, 2.98, 17.65], [-12.9, 1.08, 18.6], [-11.29, 4.05, 20.05], [-12.9, 0.0, 21.0], [-11.29, 1.9, 21.95], [-12.9, 4.87, 23.4], [-11.28, 2.99, 24.3], [-12.89, 1.11, 25.16], [-11.32, 4.16, 26.61], [-12.88, 0.09, 27.46], [-11.41, 2.08, 28.41], [-8.07, 4.15, 6.51], [-9.68, 5.86, 7.74], [-8.07, 1.9, 8.46], [-9.68, 4.85, 10.04], [-8.07, 2.96, 10.94], [-9.68, 1.08, 11.89], [-8.06, 4.05, 13.35], [-9.68, 0.0, 14.3], [-8.06, 1.9, 15.25], [-9.68, 4.87, 16.7], [-8.06, 2.98, 17.65], [-9.68, 1.08, 18.6], [-8.06, 4.05, 20.05], [-9.68, 0.0, 21.0], [-8.06, 1.9, 21.95], [-9.68, 4.87, 23.4], [-8.09, 2.99, 24.36], [-9.69, 1.08, 25.3], [-8.2, 4.11, 26.72], [-9.89, 0.05, 27.74], [-8.31, 2.03, 28.53], [-4.84, 4.15, 6.51], [-6.45, 5.86, 7.74], [-4.84, 1.9, 8.46], [-6.45, 4.85, 10.04], [-4.84, 2.96, 10.94], [-6.45, 1.08, 11.89], [-4.84, 4.05, 13.35], [-6.45, 0.0, 14.3], [-4.84, 1.9, 15.25], [-6.45, 4.87, 16.7], [-4.84, 2.98, 17.65], [-6.45, 1.08, 18.6], [-4.84, 4.05, 20.05], [-6.45, 0.0, 21.0], [-4.84, 1.9, 21.95], [-6.45, 4.87, 23.4], [-4.84, 2.99, 24.46], [-6.5, 1.08, 25.39], [-4.87, 4.18, 26.94], [-6.84, 0.01, 27.84], [-4.89, 1.63, 28.53], [-1.62, 4.15, 6.51], [-3.23, 5.86, 7.74], [-1.61, 1.9, 8.46], [-3.23, 4.85, 10.04], [-1.62, 2.96, 10.94], [-3.23, 1.08, 11.89], [-1.61, 4.05, 13.35], [-3.23, 0.0, 14.3], [-1.61, 1.9, 15.25], [-3.23, 4.87, 16.7], [-1.61, 2.98, 17.65], [-3.23, 1.08, 18.6], [-1.61, 4.05, 20.05], [-3.23, 0.0, 21.0], [-1.61, 1.9, 21.95], [-3.23, 4.87, 23.4], [-1.59, 2.98, 24.41], [-3.2, 1.07, 25.39], [-1.48, 4.21, 26.7], [-2.91, 0.01, 27.86], [-1.34, 1.93, 28.43], [-14.52, 4.15, 6.51], [-0.0, 5.86, 7.74], [-14.52, 1.9, 8.46], [-0.0, 4.85, 10.04], [-14.52, 2.96, 10.94], [0.0, 1.08, 11.89], [-14.52, 4.05, 13.35], [0.0, 0.0, 14.3], [-14.52, 1.9, 15.25], [0.0, 4.87, 16.7], [-14.52, 2.98, 17.65], [0.0, 1.08, 18.6], [-14.52, 4.05, 20.05], [0.0, 0.0, 21.0], [-14.52, 1.9, 21.95], [0.0, 4.87, 23.4], [-14.52, 2.99, 24.3], [-16.08, 1.07, 25.29], [-14.43, 4.14, 26.61], [-15.89, 0.03, 27.72], [-14.33, 2.05, 28.39], [-11.13, 1.92, 47.25], [-14.87, 1.92, 47.25], [-13.0, 4.81, 46.91], [-8.97, 1.16, 46.64], [-14.9, 3.91, 46.34], [-11.1, 3.91, 46.34], [-13.0, 1.0, 46.24], [-8.97, 3.42, 46.12], [-10.44, 5.81, 45.22], [-7.5, 5.81, 45.22], [-11.48, 3.0, 44.43], [-14.53, 3.01, 44.43], [-13.0, 0.27, 43.78], [-8.97, 4.18, 43.69], [-15.01, 1.08, 43.35], [-10.99, 1.08, 43.35], [-13.01, 4.03, 42.95], [-8.97, 1.88, 42.99], [-10.46, 5.21, 42.15], [-7.46, 5.19, 42.16], [-11.5, 2.22, 41.41], [-14.49, 2.23, 41.41], [-13.0, 4.89, 40.64], [-8.97, 1.05, 40.57], [-15.01, 4.08, 40.24], [-10.98, 4.08, 40.24], [-12.99, 1.17, 39.92], [-8.96, 3.28, 39.84], [-10.47, 0.01, 39.08], [-7.48, 5.93, 39.07], [-11.5, 2.96, 38.33], [-14.5, 2.97, 38.32], [-13.0, 0.3, 37.55], [-8.96, 4.14, 37.48], [-15.01, 1.11, 37.16], [-10.98, 1.11, 37.16], [-13.0, 4.03, 36.83], [-8.97, 1.92, 36.76], [-10.46, 5.21, 35.98], [-7.46, 5.19, 35.99], [-11.5, 2.22, 35.24], [-14.49, 2.23, 35.24], [-13.04, 4.84, 34.49], [-8.96, 1.14, 34.28], [-15.04, 4.03, 34.05], [-10.99, 4.08, 34.08], [-12.96, 1.1, 33.81], [-8.96, 3.45, 33.69], [-10.72, 0.1, 33.1], [-7.26, 0.09, 33.07], [-11.53, 3.04, 32.07], [-14.57, 3.06, 32.01], [-13.03, 0.34, 31.43], [-8.83, 3.98, 31.19], [-15.1, 1.06, 31.11], [-10.87, 0.97, 31.12], [-12.98, 4.12, 30.67], [-8.94, 1.68, 31.57], [-10.32, 5.18, 29.85], [-7.08, 5.12, 29.89], [-3.06, 1.92, 47.25], [-6.8, 1.92, 47.25], [-4.93, 4.81, 46.91], [-0.9, 1.16, 46.64], [-6.84, 3.91, 46.34], [-3.03, 3.91, 46.34], [-4.93, 1.0, 46.24], [-0.9, 3.42, 46.12], [-2.38, 5.81, 45.22], [-15.56, 5.81, 45.22], [-3.41, 3.0, 44.43], [-6.47, 3.01, 44.43], [-4.94, 0.27, 43.78], [-0.9, 4.18, 43.69], [-6.94, 1.08, 43.35], [-2.93, 1.08, 43.35], [-4.94, 4.03, 42.95], [-0.9, 1.88, 42.99], [-2.39, 5.21, 42.15], [-15.53, 5.19, 42.16], [-3.44, 2.22, 41.41], [-6.43, 2.23, 41.41], [-4.93, 4.89, 40.64], [-0.91, 1.05, 40.57], [-6.95, 4.08, 40.24], [-2.92, 4.08, 40.24], [-4.93, 1.17, 39.92], [-0.9, 3.28, 39.84], [-2.41, 0.01, 39.08], [-15.54, 5.93, 39.07], [-3.43, 2.96, 38.33], [-6.43, 2.97, 38.32], [-4.93, 0.3, 37.55], [-0.89, 4.14, 37.48], [-6.95, 1.11, 37.16], [-2.92, 1.11, 37.16], [-4.94, 4.03, 36.83], [-0.9, 1.92, 36.76], [-2.39, 5.21, 35.98], [-15.53, 5.19, 35.99], [-3.44, 2.22, 35.24], [-6.43, 2.23, 35.24], [-4.89, 4.83, 34.53], [-0.92, 1.02, 34.46], [-6.92, 4.09, 34.06], [-2.92, 4.03, 34.02], [-4.97, 1.09, 33.86], [-0.91, 3.21, 33.61], [-2.34, 5.93, 32.87], [-15.56, 5.95, 32.93], [-3.41, 3.04, 32.04], [-6.46, 3.09, 32.0], [-4.92, 0.3, 31.61], [-0.97, 4.22, 31.23], [-6.93, 1.06, 31.1], [-2.98, 1.1, 31.07], [-4.94, 4.21, 30.49], [-0.98, 1.97, 30.53], [-2.72, 5.12, 29.89], [-15.59, 5.24, 29.82]], "relaxed_positions_A": [[-11.29, 4.15, 6.51], [-12.9, 5.86, 7.74], [-11.29, 1.9, 8.46], [-12.9, 4.85, 10.04], [-11.29, 2.96, 10.94], [-12.9, 1.08, 11.89], [-11.29, 4.05, 13.35], [-12.9, 0.0, 14.3], [-11.29, 1.9, 15.25], [-12.9, 4.87, 16.7], [-11.29, 2.98, 17.65], [-12.9, 1.08, 18.6], [-11.29, 4.05, 20.05], [-12.9, 0.0, 21.0], [-11.29, 1.9, 21.95], [-12.9, 4.87, 23.4], [-11.3, 2.99, 24.31], [-12.9, 1.11, 25.19], [-11.29, 4.14, 26.64], [-12.87, 0.1, 27.48], [-11.35, 2.04, 28.47], [-8.07, 4.15, 6.51], [-9.68, 5.86, 7.74], [-8.07, 1.9, 8.46], [-9.68, 4.85, 10.04], [-8.07, 2.96, 10.94], [-9.68, 1.08, 11.89], [-8.06, 4.05, 13.35], [-9.68, 0.0, 14.3], [-8.06, 1.9, 15.25], [-9.68, 4.87, 16.7], [-8.06, 2.98, 17.65], [-9.68, 1.08, 18.6], [-8.06, 4.05, 20.05], [-9.68, 0.0, 21.0], [-8.06, 1.9, 21.95], [-9.68, 4.87, 23.4], [-8.08, 2.98, 24.32], [-9.68, 1.11, 25.25], [-8.15, 4.11, 26.68], [-9.83, 0.13, 27.56], [-8.24, 2.08, 28.53], [-4.84, 4.15, 6.51], [-6.45, 5.86, 7.74], [-4.84, 1.9, 8.46], [-6.45, 4.85, 10.04], [-4.84, 2.96, 10.94], [-6.45, 1.08, 11.89], [-4.84, 4.05, 13.35], [-6.45, 0.0, 14.3], [-4.84, 1.9, 15.25], [-6.45, 4.87, 16.7], [-4.84, 2.98, 17.65], [-6.45, 1.08, 18.6], [-4.84, 4.05, 20.05], [-6.45, 0.0, 21.0], [-4.84, 1.9, 21.95], [-6.45, 4.87, 23.4], [-4.83, 2.97, 24.42], [-6.48, 1.08, 25.38], [-4.88, 4.18, 26.95], [-6.86, 0.05, 27.75], [-4.91, 1.65, 28.57], [-1.62, 4.15, 6.51], [-3.23, 5.86, 7.74], [-1.61, 1.9, 8.46], [-3.23, 4.85, 10.04], [-1.62, 2.96, 10.94], [-3.23, 1.08, 11.89], [-1.61, 4.05, 13.35], [-3.23, 0.0, 14.3], [-1.61, 1.9, 15.25], [-3.23, 4.87, 16.7], [-1.61, 2.98, 17.65], [-3.23, 1.08, 18.6], [-1.61, 4.05, 20.05], [-3.23, 0.0, 21.0], [-1.61, 1.9, 21.95], [-3.23, 4.87, 23.4], [-1.59, 2.97, 24.4], [-3.22, 1.07, 25.41], [-1.52, 4.2, 26.74], [-2.93, 0.01, 27.86], [-1.41, 1.92, 28.44], [-14.52, 4.15, 6.51], [-0.0, 5.86, 7.74], [-14.52, 1.9, 8.46], [-0.0, 4.85, 10.04], [-14.52, 2.96, 10.94], [0.0, 1.08, 11.89], [-14.52, 4.05, 13.35], [0.0, 0.0, 14.3], [-14.52, 1.9, 15.25], [0.0, 4.87, 16.7], [-14.52, 2.98, 17.65], [0.0, 1.08, 18.6], [-14.52, 4.05, 20.05], [0.0, 0.0, 21.0], [-14.52, 1.9, 21.95], [0.0, 4.87, 23.4], [-14.52, 2.99, 24.32], [-16.09, 1.08, 25.31], [-14.46, 4.13, 26.66], [-15.91, 0.06, 27.72], [-14.35, 2.02, 28.47], [-11.28, 1.95, 47.4], [-15.02, 1.95, 47.39], [-13.15, 4.84, 47.05], [-9.12, 1.19, 46.78], [-15.05, 3.94, 46.48], [-11.25, 3.94, 46.48], [-13.15, 1.03, 46.39], [-9.12, 3.45, 46.26], [-10.59, 5.84, 45.36], [-7.65, 5.84, 45.36], [-11.63, 3.03, 44.57], [-14.69, 3.04, 44.57], [-13.15, 0.3, 43.92], [-9.12, 4.21, 43.83], [-15.16, 1.11, 43.49], [-11.14, 1.11, 43.5], [-13.16, 4.06, 43.09], [-9.12, 1.91, 43.13], [-10.61, 5.24, 42.29], [-7.61, 5.22, 42.3], [-11.65, 2.25, 41.55], [-14.65, 2.26, 41.55], [-13.15, 4.92, 40.78], [-9.12, 1.08, 40.71], [-15.16, 4.11, 40.38], [-11.13, 4.11, 40.38], [-13.14, 1.2, 40.06], [-9.12, 3.3, 39.99], [-10.63, 0.03, 39.23], [-7.63, 5.96, 39.21], [-11.65, 2.99, 38.47], [-14.65, 3.0, 38.46], [-13.15, 0.33, 37.7], [-9.11, 4.17, 37.62], [-15.16, 1.14, 37.3], [-11.13, 1.14, 37.3], [-13.15, 4.05, 36.97], [-9.12, 1.94, 36.9], [-10.61, 5.24, 36.12], [-7.61, 5.22, 36.13], [-11.65, 2.25, 35.38], [-14.65, 2.26, 35.38], [-13.2, 4.86, 34.6], [-9.12, 1.15, 34.43], [-15.19, 4.07, 34.18], [-11.14, 4.1, 34.23], [-13.12, 1.17, 33.93], [-9.11, 3.46, 33.8], [-10.86, 0.11, 33.27], [-7.45, 0.08, 33.16], [-11.81, 2.9, 32.38], [-14.79, 3.05, 32.16], [-13.22, 0.36, 31.52], [-8.96, 4.01, 31.32], [-15.26, 1.06, 31.21], [-11.06, 0.96, 31.31], [-13.07, 4.09, 30.87], [-9.11, 1.71, 31.62], [-10.8, 4.98, 30.32], [-7.22, 5.17, 29.97], [-3.22, 1.95, 47.4], [-6.96, 1.95, 47.39], [-5.09, 4.84, 47.05], [-1.05, 1.19, 46.78], [-6.99, 3.94, 46.48], [-3.18, 3.94, 46.48], [-5.08, 1.03, 46.39], [-1.05, 3.45, 46.26], [-2.53, 5.84, 45.36], [-15.71, 5.84, 45.36], [-3.56, 3.03, 44.57], [-6.62, 3.04, 44.57], [-5.09, 0.3, 43.92], [-1.05, 4.21, 43.83], [-7.09, 1.11, 43.49], [-3.08, 1.11, 43.5], [-5.09, 4.06, 43.09], [-1.05, 1.91, 43.13], [-2.54, 5.24, 42.29], [-15.68, 5.22, 42.3], [-3.59, 2.25, 41.55], [-6.58, 2.26, 41.55], [-5.08, 4.92, 40.78], [-1.06, 1.08, 40.71], [-7.1, 4.11, 40.38], [-3.07, 4.11, 40.38], [-5.08, 1.2, 40.06], [-1.05, 3.3, 39.99], [-2.56, 0.03, 39.23], [-15.69, 5.96, 39.21], [-3.58, 2.99, 38.47], [-6.58, 3.0, 38.46], [-5.08, 0.33, 37.7], [-1.05, 4.17, 37.62], [-7.1, 1.14, 37.3], [-3.07, 1.14, 37.3], [-5.09, 4.05, 36.97], [-1.05, 1.94, 36.9], [-2.54, 5.24, 36.12], [-15.68, 5.22, 36.13], [-3.59, 2.25, 35.38], [-6.58, 2.26, 35.38], [-5.05, 4.87, 34.64], [-1.07, 1.05, 34.6], [-7.08, 4.12, 34.2], [-3.07, 4.07, 34.15], [-5.12, 1.13, 33.97], [-1.07, 3.24, 33.77], [-2.49, 5.96, 32.98], [-15.74, 5.95, 33.03], [-3.5, 3.06, 32.15], [-6.56, 3.08, 32.16], [-5.05, 0.32, 31.71], [-1.1, 4.23, 31.37], [-7.08, 1.08, 31.21], [-3.11, 1.1, 31.18], [-5.08, 4.23, 30.62], [-1.12, 2.01, 30.51], [-2.84, 5.15, 29.96], [-15.71, 5.25, 29.9]], "largest_force_eV_per_A": 0.078}, "run_times": ["structure search with the learned potential PET-MAD and D3 (225 atoms): 547 s on 16 vCPUs (AMD EPYC).", "r²SCAN+rVV10 potentials and edges of a bulk crystal in our DFT code, 2 runs (6 to 20 atoms): 4 to 8 s each on 16 vCPUs (AMD EPYC).", "HSE06 band edges of a bulk crystal in our DFT code (6 atoms): 11 s on 16 vCPUs (AMD EPYC).", "HSE06 band edges of a bulk crystal in our DFT code (20 atoms): 29 s on 60 vCPUs (AMD EPYC).", "r²SCAN+rVV10 relaxation of a slab in our DFT code, 3 runs (105 to 225 atoms): 169 to 3,342 s each on 16 vCPUs (AMD EPYC).", "r²SCAN+rVV10 single point of a slab in our DFT code, 3 runs (105 to 225 atoms): 55 to 542 s each on 16 vCPUs (AMD EPYC, Intel Xeon)."]}